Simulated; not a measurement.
{"film": "amorphous In–Ga–Zn oxide (In:Ga:Zn = 3:2:1)", "defect": "an oxygen vacancy", "series": "Oxygen vacancies in amorphous In–Ga–Zn oxide (In:Ga:Zn = 3:2:1), from site to site", "method": "Plane-wave PAW DFT in our DFT code, at the one k-point (¼, ¼, ¼) and at the film's own fixed lattice. r²SCAN found the structures, with the middle of a smooth cutoff at 330 eV in the searches and then at 540 eV. HSE06, DD-PBE0 and HISS are single points at those structures, at 510 eV. DD-PBE0 has 1/ε∞ = 0.267 of exact exchange, by the film's calculated ε∞, and HISS is a double range-separated hybrid. An even number of electrons was relaxed without spin, and then tested for a lower magnetic state in r²SCAN, but in the hybrids only at saddles with a narrow gap. \"HSE06, relaxed\" is no single point, but has each structure converged again in HSE06. At each charge DFT relaxed starting structures about the site, and for a full shell that stayed there a learned potential proposed more. The lowest form at the site was taken, which needn't be the lowest in the cell. Where hops were searched, it then settled, step by step, into any lower minimum that it reaches with its electrons kept, either over less than 0.2 eV or, if that minimum is no hop away, by a way no higher than its lowest hop. Values are for the settled form unless they say otherwise. A vacancy lies at that O site of the perfect film which is left over when all O are matched to those by the least movement, so it can move while trapped electrons stay on some of the same metals. An ionised one often settles at another site, and its main level then includes that move. Annealing, which wasn't done, would let an ionised one find lower sites and the glass close up further about it, and so raise its levels. A hop moves an O or H by over 1.5 Å to another site, or changes what an H is bonded to. It keeps any trapped electrons at every minimum and saddle on its way, and in r²SCAN has a barrier back of at least 0.15 eV. Its barrier is r²SCAN's highest saddle over the start, with no zero-point energy or correction for images. Where it has several, those within 0.1 eV of that one were tested too, and some lower ones, as where its prefactor is large. Its rate adds the waiting time over any of them that lengthens the wait by a quarter or more in some method. An untested one may still be the slowest. A rate is along that one way, and counts no time in any minimum but the start. A hop's end may fall further. A single hop may be undone, so these aren't the activation energies of diffusion. Climbing-image nudged elastic bands (NEBs) ran towards the likeliest neighbouring minima. A saddle was sought at each hump, and any that converged was relaxed down both sides, until saddles, or NEBs with no hump, joined the two ends, or a few rounds had run. The lowest hops found are given, with each sort of end in turn. Rates are from harmonic transition-state theory with quantum modes and no thermal expansion, times Skodje and Truhlar's tunnelling factor for a parabolic barrier. A prefactor is one saddle's rate divided by exp(−barrier/kT), so it includes the zero-point energy, which the barrier leaves out. Every method's rate has r²SCAN's prefactor, in which any other mode within 15 cm⁻¹ of zero counts as 15. The modes are the whole cell's, at the lower cutoff. Structures and charges are r²SCAN's. In, Ga and Zn count as bonded to O within 2.65, 2.35 and 2.5 Å, and to H within 2.45, 2.2 and 2.25. A bond to O is broken or made if it passes that by 0.15 Å on both sides. Coordinates are in Å from the O, the vacant site, the H or the middle of two H.", "film's_making": "The film is modelled by 8 cubic, periodic and stoichiometric cells of 174 atoms, with no surface and no hydrogen of their own. A learned potential cooled each from a melt, at 10 K/ps from 1,900 to 700 K, at no pressure. r²SCAN relaxed the cells to zero pressure, though a cube keeps a shear stress of about 1 GPa, and aged them: it put a vacancy (neutral, and +2) or a proton at each O, or a hydride beside each metal atom, relaxed, undid that and relaxed again, and kept any form that was over 0.04 eV lower with no O–O or metal–metal bond. A wider search can still find lower ones. A sputtered or ALD film isn't made so, and its structure may differ.", "known_errors": "At 34 sites r²SCAN's search was repeated with twice the effort and another seed. Of their 50 lowest barriers, 37 stayed within 0.05 eV. The rest moved by a median of 24%, and three several-fold, mostly as the defect began in another form. At the full cutoff and with opposite finite differences, 12 hops' r²SCAN prefactors moved by 0.08 of a decade (root mean square; 20%), but the harmonic approximation itself wasn't tested. Converged again in cells eight times as large, in r²SCAN at the lower cutoff, 61 barriers moved by 0.10 eV (root mean square; 12% of their mean), and most where the defect rearranges the film widely. Nine more had saddles whose filled level lay over r²SCAN's conduction edge or within 0.3 eV of it, and at least four of those ionised. Even with their electrons kept at the defect, the nine fell by 25% on average (17% in HSE06 at those structures), and two by over 75%. At the same structures, 31 r²SCAN barriers differed in VASP by 0.05 eV (root mean square; 6%). Against the RPA at the same structures, 36 barriers of defects with H were on average 12% lower in r²SCAN, and 7 to 8% in HSE06 and DD-PBE0, while HISS's scattered by 12%. For 24 of bare vacancies, the root mean square difference was 5% in HSE06 and DD-PBE0, 10% in r²SCAN and 14% in HISS. ", "lab_check": "We found no measured barrier or rate that is known to be this defect's, so these values are unchecked. Models of films' anneals and transistors' drift that were built on like calculations have missed their tests against measurements.", "cell": {"atoms": "In36 Ga24 Zn12 O102", "side_Å": 13.08, "film's_density_g/cm³": 6.15}, "site": "cell 8, site 129 (In3Zn), an O that was chosen at random, apart from its cell's others", "charges": [{"charge": "+2", "start": {"vacant_O_site_in_the_perfect_film,_which_isn't_the_chosen_one": {"its_metals_(and_how_many_O_each_has)": "Ga at 1.86 Å (4 O), In at 2.21 Å (6 O), In at 2.26 Å (6 O), Zn at 2.48 Å (5 O)", "Bader_charge_e": -1.33, "electron's_potential_energy_over_the_mean_at_O_eV": 0.52}}, "search": "20 relaxations at neighbouring places, 31 NEBs and 28 saddles", "hops": [{"hop": "the vacancy moves", "saddles_on_the_way": 3, "at_the_highest": "a rearrangement on the way", "film's_change": {"furthest_move": "O by 1.64 Å", "move_over_0.5_Å": "3 O, 1 In and 1 Ga", "bonds_broken": "2 In–O and 3 Ga–O", "bonds_made": "2 In–O and 1 Ga–O"}, "saddle": {"its_unstable_mode_moves_most": "O", "moving_O's_metals": "Ga at 1.84 Å (4 O), Zn at 1.91 Å (4 O), Ga at 2.21 Å (5 O), Ga at 2.32 Å (5 O)", "atoms_within_3.5_Å_of_the_moving_O_xyz": "O 0.00 0.00 0.00; Ga -1.63 -0.75 0.40; Zn 1.34 1.11 0.78; Ga 0.43 0.74 -2.04; Ga 0.96 -1.86 0.99; O -0.76 -2.39 0.67; O 2.14 1.09 -1.16; O -0.62 2.24 -1.70; O 2.00 -0.18 2.07; O -0.34 -0.86 -2.78; O -2.73 -0.50 -1.08; O 2.43 -1.83 -0.08; O -2.64 -0.60 1.96; O 1.31 3.05 0.52", "imaginary_wavenumber_cm⁻¹": 92}, "end": {"metals_about_the_emptied_site": "Ga2Zn"}, "end_over_the_start_eV": {"r²SCAN": 0.24, "HSE06": 0.19, "DD-PBE0": 0.18, "HISS": 0.08, "HSE06, relaxed": 0.19}, "barrier_eV": {"r²SCAN": 0.68, "HSE06": 0.69, "DD-PBE0": 0.69, "HISS": 0.71, "HSE06, relaxed": 0.68}, "barrier's_range_across_methods": {"eV": 0.03, "percent_of_their_mean": 5}, "zero-point_change_eV": -0.02, "other_saddles_that_slow_it": [{"over_r²SCAN's_highest_eV": {"r²SCAN": -0.02, "HSE06": -0.03, "DD-PBE0": -0.03, "HISS": -0.06}, "imaginary_wavenumber_cm⁻¹": 75, "zero-point_change_eV": -0.01, "prefactor_THz": {"100 °C": 8.8, "250 °C": 8.9, "400 °C": 9.0}}], "rates": {"100 °C": {"prefactor_THz": 19.0, "log10_of_the_rate_per_second": {"r²SCAN": 3.8, "HSE06": 3.7, "DD-PBE0": 3.7, "HISS": 3.6, "HSE06, relaxed": 3.9}, "range_in_decades": 0.3}, "250 °C": {"prefactor_THz": 19.0, "log10_of_the_rate_per_second": {"r²SCAN": 6.4, "HSE06": 6.3, "DD-PBE0": 6.3, "HISS": 6.3, "HSE06, relaxed": 6.4}, "range_in_decades": 0.2}, "400 °C": {"prefactor_THz": 18.0, "log10_of_the_rate_per_second": {"r²SCAN": 7.8, "HSE06": 7.8, "DD-PBE0": 7.8, "HISS": 7.7, "HSE06, relaxed": 7.8}, "range_in_decades": 0.1}}, "notes": ["Its rates count the other saddle given too, while the barrier and the prefactor beside them are those of r²SCAN's highest alone. A height over it is from single points at both saddles, as the search left them, with spin tested only at a narrow gap. Relaxed HSE06 takes HSE06's."]}, {"hop": "the vacancy moves", "saddles_on_the_way": 1, "at_the_highest": "a rearrangement on the way", "film's_change": {"furthest_move": "O by 1.90 Å", "move_over_0.5_Å": "8 O, 1 In, 1 Ga and 1 Zn", "bonds_broken": "2 In–O, 4 Ga–O and 3 Zn–O", "bonds_made": "4 In–O, 2 Ga–O and 2 Zn–O"}, "saddle": {"its_unstable_mode_moves_most": "O", "moving_O's_metals": "Ga at 1.87 Å (4 O), In at 2.17 Å (5 O), Ga at 2.34 Å (5 O)", "atoms_within_3.5_Å_of_the_moving_O_xyz": "O 0.00 0.00 0.00; Ga 0.05 -0.44 1.82; In -0.44 2.12 -0.20; Ga -1.54 -1.76 -0.17; O -0.92 -1.95 1.57; Zn 2.43 0.95 0.63; O -1.97 1.50 1.12; O 1.89 -0.25 2.24; O 0.20 1.99 -2.19; In 1.28 0.29 -2.77; O 1.57 2.69 0.36; O -1.15 -2.27 -1.95; O 2.96 0.60 -1.28; O 1.99 -1.68 -2.26; O -0.39 0.50 3.39", "imaginary_wavenumber_cm⁻¹": 110}, "end": {"metals_about_the_emptied_site": "InGaZn"}, "end_over_the_start_eV": {"r²SCAN": 0.2, "HSE06": 0.24, "DD-PBE0": 0.23, "HISS": 0.13, "HSE06, relaxed": 0.24}, "barrier_eV": {"r²SCAN": 0.84, "HSE06": 0.91, "DD-PBE0": 0.93, "HISS": 1.09, "HSE06, relaxed": 0.91}, "barrier's_range_across_methods": {"eV": 0.25, "percent_of_their_mean": 26}, "zero-point_change_eV": -0.05, "rates": {"100 °C": {"prefactor_THz": 28.0, "log10_of_the_rate_per_second": {"r²SCAN": 2.0, "HSE06": 1.2, "DD-PBE0": 0.9, "HISS": -1.3, "HSE06, relaxed": 1.2}, "range_in_decades": 3.3}, "250 °C": {"prefactor_THz": 23.0, "log10_of_the_rate_per_second": {"r²SCAN": 5.2, "HSE06": 4.6, "DD-PBE0": 4.4, "HISS": 2.9, "HSE06, relaxed": 4.6}, "range_in_decades": 2.4}, "400 °C": {"prefactor_THz": 21.0, "log10_of_the_rate_per_second": {"r²SCAN": 7.0, "HSE06": 6.5, "DD-PBE0": 6.4, "HISS": 5.2, "HSE06, relaxed": 6.5}, "range_in_decades": 1.8}}}, {"hop": "the vacancy moves", "saddles_on_the_way": 2, "at_the_highest": "a rearrangement on the way", "film's_change": {"furthest_move": "O by 1.95 Å", "move_over_0.5_Å": "4 O, 1 In, 1 Ga and 1 Zn", "bonds_broken": "3 In–O, 2 Ga–O and 1 Zn–O", "bonds_made": "2 In–O, 1 Ga–O and 1 Zn–O"}, "saddle": {"its_unstable_mode_moves_most": "Ga", "moving_O's_metals": "In at 2.15 Å (6 O), In at 2.17 Å (6 O), In at 2.21 Å (5 O)", "atoms_within_3.5_Å_of_the_moving_O_xyz": "O 0.00 0.00 0.00; In -2.00 0.25 0.75; In 1.45 -1.61 0.12; In -0.47 0.54 -2.09; Ga 0.70 1.84 1.40; O -1.02 2.20 1.04; O 2.92 -0.08 0.54; O -2.30 1.39 -1.44; O 1.11 0.64 2.77; O 1.42 1.18 -2.47; O -0.99 -1.37 -2.72; O 0.18 -3.13 -0.72; O -1.74 -1.09 2.51; Zn 0.10 -1.18 3.07; O 1.53 -2.08 2.25", "imaginary_wavenumber_cm⁻¹": 106}, "end": {"metals_about_the_emptied_site": "In2Ga"}, "end_over_the_start_eV": {"r²SCAN": 0.98, "HSE06": 0.96, "DD-PBE0": 0.96, "HISS": 0.91, "HSE06, relaxed": 0.97}, "barrier_eV": {"r²SCAN": 1.21, "HSE06": 1.22, "DD-PBE0": 1.22, "HISS": 1.22, "HSE06, relaxed": 1.23}, "barrier's_range_across_methods": {"eV": 0.02, "percent_of_their_mean": 2}, "zero-point_change_eV": 0.0, "rates": {"100 °C": {"prefactor_THz": 3.8, "log10_of_the_rate_per_second": {"r²SCAN": -3.7, "HSE06": -3.9, "DD-PBE0": -3.9, "HISS": -3.9, "HSE06, relaxed": -4.0}, "range_in_decades": 0.3}, "250 °C": {"prefactor_THz": 4.0, "log10_of_the_rate_per_second": {"r²SCAN": 1.0, "HSE06": 0.8, "DD-PBE0": 0.9, "HISS": 0.8, "HSE06, relaxed": 0.8}, "range_in_decades": 0.2}, "400 °C": {"prefactor_THz": 4.1, "log10_of_the_rate_per_second": {"r²SCAN": 3.6, "HSE06": 3.5, "DD-PBE0": 3.5, "HISS": 3.5, "HSE06, relaxed": 3.4}, "range_in_decades": 0.2}}}]}, {"charge": "0", "start": {"vacant_O_site_in_the_perfect_film": {"its_metals_(and_how_many_O_each_has)": "Zn at 1.95 Å (5 O), In at 2.15 Å (5 O), In at 2.17 Å (5 O), In at 2.22 Å (6 O)", "Bader_charge_e": -1.28, "electron's_potential_energy_over_the_mean_at_O_eV": -0.3}, "trapped_electrons": {"of_the_highest_filled_level": "In with 4 O has 19% (and gains 0.60 e), Zn with 4 O has 11% (and gains 0.26 e), In with 5 O has 8% (and gains 0.25 e)", "closest_of_those_metals": "In–Zn at 3.01 Å, against 3.31 in the perfect film"}}, "search": "14 relaxations at neighbouring places, 12 NEBs and 12 saddles", "ionising": "It can give electrons to the conduction band. In r²SCAN the lowest such way found has its top 0.03 eV over the start. That is only an upper bound, and has no rate, since the band lies well over its true edge at this k-point.", "hops": "None with a converged saddle and its electrons trapped all the way was found within about 3.5 eV, which doesn't show that there is none."}], "note_on_the_runs": "A run of rough relaxations has up to four, with the time of all and the steps of the longest.", "run_times": ["rough r²SCAN relaxations of a search, in our DFT code, 11 runs (173 atoms): 150 to 1,607 s each on 4 vCPUs (AMD EPYC, Intel Xeon).", "rough r²SCAN bands, with their saddles and descents, in our DFT code, 25 runs (173 atoms): 193 to 2,514 s each on 8 vCPUs (AMD EPYC, Intel Xeon).", "rough r²SCAN bands, with their saddles and descents, in our DFT code, 18 runs (173 atoms): 216 to 6,627 s each on 4 vCPUs (AMD EPYC, Intel Xeon).", "r²SCAN saddle search and single point, in our DFT code, 4 runs (173 atoms): 228 to 651 s each on 8 vCPUs (AMD EPYC, Intel Xeon).", "single points in HSE06, DD-PBE0, HISS, with the search for lower states, in our DFT code, 6 runs (173 atoms): 40 to 54 s each on one H100.", "HSE06 saddle search and single point, in our DFT code, 3 runs (173 atoms): 31 to 33 s each on one H100.", "r²SCAN relaxation and single point, in our DFT code, 3 runs (173 atoms): 200 to 494 s each on 8 vCPUs (AMD EPYC, Intel Xeon).", "HSE06 relaxation and single point, in our DFT code, 3 runs (173 atoms): 33 to 34 s each on one H100.", "the whole cell's rough r²SCAN force constants, by finite differences, in our DFT code, 5 runs (173 atoms): 202 to 252 s each on one H100.", "single points in r²SCAN, HSE06, DD-PBE0, HISS, with the search for lower states, in our DFT code, 2 runs (173 atoms): 41 to 46 s each on one H100."]}